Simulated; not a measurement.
{"formula": "BaPtO3", "space_group": "P6_3cm", "property": "elastic stiffness", "method": {"name": "r²SCAN, from the stresses under strains of about 1% with the atoms relaxed, at 0 K", "program": "dft", "known_error": "In our tests of r²SCAN on semiconductors and insulators without moments, the bulk modulus was typically 6% from the measured one (167 crystals), and the shear modulus 4%, mostly too high (57)."}, "notes": ["The constants are the independent ones, in Voigt's notation, with x along a and y in the plane of a and b.", "The first three moduli are a polycrystal's, as Hill's means of Reuss's and Voigt's bounds, and they give the sound speeds and the Debye temperature. The hydrostatic bulk modulus is a single crystal's, in the limit of zero pressure. The minimum conductivity is Cahill's estimate of what vibrations alone would carry in the same solid fully disordered, at high temperature, and isn't the crystal's.", "An elastically stable crystal can still have unstable vibrations.", "The values leave out spin–orbit coupling.", "The remaining notes are on the crystal's structure and ground state.", "In our tests on compounds of Rh, Ir, Pd, Pt or Au with oxygen or a halogen, the gap in r²SCAN was typically 30 to 50% narrower than HSE06's, which may itself be too wide.", "With spin–orbit coupling a gap in r²SCAN is usually too narrow, so it needn't be nearer the real one than the gap without."], "caution": "The crystal's structure or ground state is in some doubt; see the notes after the results.", "values": {"bulk_modulus_GPa": 78.5, "shear_modulus_GPa": 38.7, "young_modulus_GPa": 99.6, "poisson_ratio": 0.29, "elastically_stable": true, "elastic_constants_GPa": {"C11": 115, "C12": 48.8, "C13": 38.5, "C33": 256, "C44": 28.7}, "density_g_per_cm3": 8.15, "hydrostatic_bulk_modulus_GPa": 74.8, "bulk_modulus_bounds_GPa": [74.8, 82.1], "shear_modulus_bounds_GPa": [35.1, 42.2], "universal_anisotropy_index": 1.1, "bulk_over_shear_modulus": 2.03, "young_moduli_along_x_y_z_GPa": [92.7, 92.7, 238], "linear_compressibilities_along_x_y_z_per_TPa": [5.57, 5.57, 2.23], "longitudinal_sound_speed_km_per_s": 3.99, "transverse_sound_speed_km_per_s": 2.18, "mean_sound_speed_km_per_s": 2.43, "debye_temperature_K": 290, "minimum_lattice_thermal_conductivity_W_per_m_K": 0.75}, "structure": {"cell": {"a": 9.802, "c": 5.587}, "sites": [["Ba", "6c", 0.3342, 0, 0], ["Pt", "2a", 0, 0, 0.1217], ["Pt", "4b", "1/3", "2/3", 0.3719], ["O", "6c", 0.1513, 0, 0.3702], ["O", "12d", 0.1827, 0.5154, 0.6234]], "relaxed_in": "r²SCAN", "starting_structure": "a guess, made by putting other elements into another crystal's structure, and relaxing or resizing it with learned potentials"}, "ground_state": {"method": "r²SCAN", "program": "dft", "energy_above_hull_meV_per_atom": 0, "magnetic_order": "none"}, "notes_on_the_results": {"notes": ["The remaining notes are on the crystal's structure and ground state.", "The ground state's band edges weren't searched for again with spin–orbit coupling, so its gap with that may be too wide."]}, "run_times": {"this_property": ["r²SCAN relaxation in a fixed cell for the elastic constants, 5 runs (30 atoms, 54 k-points): from 19 s (4 steps) to 1.8 min (5 steps) on 16 vCPUs, summing to 4.2 min."]}}